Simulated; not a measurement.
{"formula": "Mg5P8", "space_group": "C2/m", "property": "effective masses", "method": {"name": "r²SCAN without spin–orbit coupling or phonons, as the bare bands' conductivity masses, averaged over each edge's carriers at 300 K", "program": "The DFT code and BoltzTraP2 26.3.1", "known_error": "In our tests against HSE06 with spin–orbit coupling, r²SCAN's mean masses were 8% off for the electrons of 12 semiconductors and 13% off for the holes of nine, which were mostly too light."}, "notes": ["A carrier's mass is the harmonic mean over directions.", "The distance to the next band is the least at one k-point, among the states within 0.1 eV of the edge.", "Coordinates of k are in the reciprocal axes of the conventional cell."], "structure": {"cell": {"a": 6.421, "b": 11.102, "c": 7.023, "beta": 107.72}, "sites": [["Mg", "2a", 0, 0, 0], ["Mg", "4g", 0, 0.331, 0], ["Mg", "4h", 0, 0.1666, 0.5], ["P", "4i", 0.2576, 0, 0.7447], ["P", "4i", 0.4461, 0, 0.3322], ["P", "8j", 0.2418, 0.3386, 0.7467]], "relaxed_in": "r²SCAN", "starting_structure": "a guess, made by putting other elements into another crystal's structure, and relaxing or resizing it with learned potentials"}, "values": {"electron_mass_mₑ": 0.3, "electron_masses_by_direction_mₑ": {"along b": 0.24, "at 12° from [10−1]": 0.3, "at 6° from [101]": 0.43}, "electron_density_of_states_mass_mₑ": 0.48, "effective_density_of_conduction_states_at_300_K_per_cm3": 8.3e+18, "conduction_bottom_at": "near k = (0.64, 0, 0)", "distance_to_the_next_conduction_band_eV": 0.58, "hole_mass_mₑ": 0.58, "hole_masses_by_direction_mₑ": {"along b": 0.4, "at 4° from the normal to the bc plane": 0.47, "at 4° from c": 2.0}, "hole_density_of_states_mass_mₑ": 1.2, "effective_density_of_valence_states_at_300_K_per_cm3": 3.3e+19, "valence_top_at": "near k = (0.33, 1, −0.38)", "distance_to_the_next_valence_band_eV": 0.42}, "ground_state": {"method": "r²SCAN", "program": "dft", "energy_above_hull_meV_per_atom": 77, "magnetic_order": "none"}, "notes_on_the_results": {"notes": ["The remaining notes are on the crystal's structure and ground state.", "At its size, the gap in r²SCAN is typically 20 to 40% too narrow, by our tests, and can be under half the real one."]}, "run_times": {"this_property": ["r²SCAN single point with band energies, 5 runs (13 atoms, 100 k-points): from 9 s (bands at 287 k-points) to 12 s (bands at 320 k-points) on 16 vCPUs (AMD EPYC), summing to 52 s.", "r²SCAN single point with band energies (13 atoms, 100 k-points, bands at 2 k-points): 9 s on 4 vCPUs (AMD EPYC).", "BoltzTraP2, band interpolation and Boltzmann transport (13 atoms, 3 bands, 582 irreducible k-points): 7 s on 4 vCPUs (AMD EPYC).", "Together these used 15 vCPU-minutes."]}}